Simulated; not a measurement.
{"formula": "Gd(SeO4)F", "space_group": "Pnma", "property": "magnetic ground state among collinear orders", "method": {"name": "r²SCAN", "program": "dft", "known_error": "On compounds whose moments are Gd's in our tests, it told rightly whether a magnet has a net moment or is an antiferromagnet in 74 of 88, and gave a net moment to 14 of the 68 antiferromagnets. Its competing phases and elements may have used any of our builds. Put on one zero, their energies agreed within 0.13 meV per atom in nine of ten, but about one magnetic run in fifty ended in another state."}, "notes": ["The moments are spins alone, and a site's is that within a sphere whose radius is about 0.4 of its atom's shortest bond.", "The gap in r²SCAN is typically 20 to 30% too narrow, by our tests."], "caution": "Some of these results are doubtful; see the notes after them.", "values": {"magnetic_order": "antiferromagnetic", "kind_of_order_is_decided_in_this_method": false, "net_moment_μB_per_formula_unit": 0.0, "site_moments_μB": {"Gd": [6.85, -6.85]}, "list_of_orders": [{"order": "the ground state's order (spins opposed in none of the Gd–Gd pairs at 4.22 Å, all at 4.47 Å and none at 6.72 Å)", "energy_meV_per_magnetic_atom": -0.3}, {"order": "spins opposed in half of the Gd–Gd pairs at 4.22 Å, all at 4.47 Å and none at 6.72 Å", "energy_meV_per_magnetic_atom": -0.3}, {"order": "spins opposed in half of the Gd–Gd pairs at 4.22 Å, all at 4.47 Å and all at 6.72 Å", "energy_meV_per_magnetic_atom": -0.3}, {"order": "spins opposed in all of the Gd–Gd pairs at 4.22 Å, all at 4.47 Å and none at 6.72 Å", "energy_meV_per_magnetic_atom": -0.2}, {"order": "parallel spins", "energy_meV_per_magnetic_atom": 0}]}, "structure": {"cell": {"a": 8.549, "b": 7.224, "c": 6.718}, "sites": [["Gd", "4c", 0.045, 0.25, 0.1524], ["Se", "4c", 0.4016, 0.25, 0.8137], ["O", "4c", 0.0264, 0.25, 0.5034], ["O", "4c", 0.2208, 0.25, 0.8851], ["O", "8d", 0.0665, 0.574, 0.1607], ["F", "4c", 0.2885, 0.25, 0.2886]], "relaxed_in": "r²SCAN", "starting_structure": "a guess, made by putting other elements into another crystal's structure, and relaxing or resizing it with learned potentials"}, "ground_state": {"method": "r²SCAN", "program": "dft", "energy_above_hull_meV_per_atom": 0}, "notes_on_the_results": {"notes": ["By their coarse meshes of k-points, the list's energies can be several meV off.", "The lowest orders that were compared lie within 1 meV per magnetic atom of each other, so in this method the crystal would order only below about 10 K, if at all, unless other pairs of spins couple more strongly.", "The magnetic order is undecided, since the lowest states are too close to rank with confidence. One of them has a net moment of 3.5 μB per formula unit, and the values are for another. Spins are parallel out to 4.22 Å, and opposed in all of the Gd–Gd pairs at 4.47 Å and in none at 5.95 Å. The spins form alternating (120) layers, 1.7 Å apart. The pairs that F bridges at over 140° are Gd–F–Gd at 4.47 Å (167°), all opposed.", "This is the lowest state found from 13 collinear starts. The list's distances and energies, per Gd, are from rougher runs with fewer k-points, on the structure relaxed from parallel spins. With the full k-points, and relaxed only where that promised a gain, this state lies 0.3 meV per Gd below parallel spins. Relaxing this order promised next to no gain, so its structure is the one to which the parallel start relaxed. The list leaves out further states, from −0.1 up."]}}